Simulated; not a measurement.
{"property": "energy of slip along a plane", "host": "Ga2O3", "host_structure": "corundum-type", "slip": "slip by 1/3[2 0 -2 -1] on (0 1 -1 2)", "series": ["The slip by 1/3[2 0 -2 -1] on (0 1 -1 2) in corundum-type crystals", "Slip in corundum-type Ga2O3"], "definition": "It's the generalised stacking-fault energy: the excess over the perfect crystal, for each unit of area, as the crystal above a plane slips on that below. Its highest value is the unstable fault energy, and isn't a dislocation's Peierls barrier. On the straight path the atoms and the cell relax only along the normal. On the free path they also relax sideways, at right angles to the vector. No atom relaxes along the vector, and the plane keeps its smallest cell, so a lower route may exist. This slip was chosen for its wide gap and short vector, and needn't be one that the crystal uses. Where the plane has unlike gaps between its layers of atoms, the curve is for one of them, which the structure shows.", "method": "r²SCAN, with plane waves and PAW, in a leaning periodic cell of 60 atoms with no vacuum, and one slip plane in its 22 Å. The learned potential PET-MAD mapped 187 shifts, up to 2.5 Å to either side of the straight path, in each of 3 gaps between atomic planes, and chose the gap. Its lowest route gave the free path's starts. The plane waves faded out smoothly about a cutoff of 540 eV, with Gaussian smearing of 0.05 eV, and energies are taken to zero width. It was relaxed on 6×5×1 k-points, and its energy is on 9×9×1. The DFT code's search for lower electronic states ran on each final structure, and included magnetic ones. HSE06, PBEsol and LDA repeated the highest points as single points on r²SCAN's structures, at 510, 510 and 510 eV. The structures were scaled by 1.002 for PBEsol and 0.992 for LDA, which brings the pure host to that functional's own volume. HSE06 took the coarser mesh, and its energies add r²SCAN's change from that to the finer one. There is no spin–orbit coupling, and no vibration or temperature. Neighbours are listed out to 2.35 Å, or to 1.22 times the nearest one's distance if that is more.", "known_errors": "The energy of slip hasn't been checked against measurements. Cells half as long again moved six curves' tops by 0.3% on average. A search on a wider grid, with about four times the points, found no lower unbroken path for any of 20 curves drawn at random.", "doubts": ["Some of these results are doubtful; see the notes after them."], "geometry_r2SCAN": {"vector_in_the_printed_cells_ang": [-4.986, -5.326, 0.0], "its_length_ang": 7.295, "gap_between_the_atomic_planes_ang": 1.427}, "straight_path": {"highest_energy_mJ_per_m2": {"r2SCAN": 3517, "HSE06": 3456, "PBEsol": 3265, "LDA": 3556}, "agreement": "The methods agree on the sign. They span 291, or 8% of their mean size.", "its_share_of_the_vector": 0.71, "steepest_slope_r2SCAN_GPa": 34.52, "curve_r2SCAN": {"share_of_the_vector": [0.062, 0.125, 0.188, 0.25, 0.312, 0.375, 0.438, 0.5, 0.562, 0.625, 0.688, 0.71, 0.75, 0.812, 0.875, 0.938], "energy_mJ_per_m2": [653, 2147, 3186, 3441, 3323, 3129, 2942, 2693, 2794, 3225, 3502, 3517, 3477, 3012, 1924, 607], "restoring_stress_GPa": [27.91, 31.0, 12.47, 0.84, -4.26, -4.1, -4.45, -4.2, 7.22, 10.24, 1.81, 0.11, -3.18, -19.4, -27.52, -25.14], "expansion_along_the_normal_ang": [0.0, 0.16, 0.46, 0.64, 0.58, 0.54, 0.4, 0.18, 0.27, 0.46, 0.85, 0.92, 0.84, 0.42, 0.19, 0.03], "gap_on_the_mesh_eV": [3.63, 2.85, 1.96, 1.56, 1.37, 1.38, 1.62, 2.3, 1.85, 1.52, 1.76, 1.81, 1.86, 2.2, 2.85, 3.64], "shortest_distance_across_the_plane_ang": ["Ga–O 1.92", "Ga–O 2.07", "O–O 2.36", "O–O 2.44", "O–Ga 2.19", "Ga–O 2.13", "Ga–O 2.13", "Ga–O 2.18", "Ga–O 2.08", "O–Ga 2.27", "O–O 2.72", "O–O 2.78", "O–O 2.75", "O–Ga 2.24", "O–Ga 1.98", "Ga–O 1.90"]}, "at_the_highest_point_r2SCAN": {"on_the_coarser_mesh_mJ_per_m2": 3518, "nearest_inequivalent_atoms": [{"element": "O", "height_ang": -2.19, "neighbours_ang": "1 Ga at 1.853, 1 Ga at 1.946, 1 Ga at 2.032, 1 Ga at 2.093", "bader_charge_e": -1.31}, {"element": "O", "height_ang": -2.16, "neighbours_ang": "1 Ga at 1.873, 1 Ga at 1.956, 1 Ga at 2.001, 1 Ga at 2.103", "bader_charge_e": -1.31}, {"element": "Ga", "height_ang": -1.63, "neighbours_ang": "1 O at 1.853, 1 O at 1.931, 1 O at 2.001, 1 O at 2.015, 1 O at 2.083", "bader_charge_e": 1.91}, {"element": "Ga", "height_ang": -1.54, "neighbours_ang": "1 O at 1.873, 1 O at 1.920, 1 O at 2.032, 1 O at 2.066, 1 O at 2.085", "bader_charge_e": 1.94}, {"element": "O", "height_ang": -1.26, "neighbours_ang": "1 Ga at 1.931, 1 Ga at 1.963, 1 Ga at 2.066", "bader_charge_e": -1.26}, {"element": "O", "height_ang": -1.24, "neighbours_ang": "1 Ga at 1.920, 1 Ga at 1.985, 1 Ga at 2.083", "bader_charge_e": -1.27}], "cell_ang": [[4.986, 0.0, 0.0], [0.0, 5.326, 0.0], [1.446, -1.805, 22.714]], "atoms_ang": ["O 3.250 1.203 0.253", "O 4.229 3.866 0.252", "Ga 2.493 4.627 0.592", "Ga 4.986 1.964 0.592", "O 0.979 0.494 1.361", "O 1.514 3.157 1.361", "Ga 2.493 1.687 2.125", "Ga 4.986 4.350 2.123", "O 3.250 -0.214 2.456", "O 4.229 2.449 2.457", "O 0.757 4.195 3.892", "O 1.736 1.532 3.894", "Ga 4.986 2.294 4.225", "Ga 2.493 -0.369 4.224", "O 3.472 3.487 4.969", "O 4.007 0.824 4.968", "Ga 4.986 4.679 5.738", "Ga 2.493 2.016 5.751", "O 0.757 2.778 6.125", "O 1.736 0.115 6.125", "O 3.250 1.862 7.474", "O 4.229 4.525 7.467", "Ga 2.493 -0.040 7.892", "Ga 4.986 2.623 7.893", "O 0.979 1.153 8.710", "O 1.514 3.816 8.734", "Ga 2.493 2.346 9.355", "Ga 4.986 -0.317 9.271", "O 3.250 0.445 9.638", "O 4.229 3.107 9.662", "O 2.203 1.073 12.134", "O 3.182 3.736 12.159", "Ga 1.446 -0.829 12.526", "Ga 3.939 1.834 12.441", "O 4.918 0.364 13.063", "O 5.452 3.027 13.087", "Ga 1.446 1.557 13.904", "Ga 3.939 -1.106 13.904", "O 2.203 -0.344 14.330", "O 3.182 2.318 14.322", "O 4.695 -1.261 15.672", "O 5.675 1.402 15.672", "Ga 3.939 2.164 16.045", "Ga 1.446 -0.499 16.058", "O 2.425 3.356 16.828", "O 2.960 0.694 16.828", "Ga 3.939 -0.777 17.572", "Ga 1.446 1.886 17.572", "O 4.695 2.648 17.902", "O 5.675 -0.015 17.904", "O 2.203 1.731 19.340", "O 3.182 -0.931 19.340", "Ga 1.446 -0.170 19.674", "Ga 3.939 2.493 19.672", "O 4.918 1.023 20.435", "O 5.452 -1.640 20.435", "Ga 1.446 2.216 21.204", "Ga 3.939 -0.447 21.205", "O 2.203 0.314 21.544", "O 3.182 2.977 21.544"]}}, "free_path": {"highest_energy_mJ_per_m2": {"r2SCAN": 4234, "HSE06": 4223, "PBEsol": 3821, "LDA": 4032}, "agreement": "The methods agree on the sign. They span 413, or 10% of their mean size.", "its_share_of_the_vector": 0.31, "curve_r2SCAN": {"share_of_the_vector": [0.062, 0.125, 0.188, 0.25, 0.312, 0.375, 0.438, 0.5, 0.562, 0.625, 0.688, 0.75, 0.812, 0.875, 0.938], "energy_mJ_per_m2": [639, 2054, 2931, 2925, 4234, 4025, 2268, 2357, 2352, 2521, 3009, 3161, 2918, 1853, 580], "restoring_stress_GPa": [27.32, 28.56, 6.79, -7.7, -15.11, 7.04, 2.19, -1.94, -0.38, 8.29, 9.39, -0.52, -17.3, -27.04, -23.89], "expansion_along_the_normal_ang": [0.0, 0.19, 0.54, 0.5, 0.18, 0.18, 0.42, 0.16, 0.39, 0.47, 0.52, 0.88, 0.41, 0.17, 0.02], "move_to_the_side_ang": [0.0, -0.09, 0.26, 0.59, 0.85, 0.82, 0.56, 0.07, -0.49, -0.78, -0.74, -0.47, -0.02, 0.06, 0.01], "gap_on_the_mesh_eV": [3.64, 2.96, 2.12, 1.83, 1.19, 1.17, 1.82, 2.57, 2.02, 1.7, 1.86, 2.24, 2.39, 2.94, 3.66], "shortest_distance_across_the_plane_ang": ["Ga–O 1.93", "Ga–O 2.08", "O–O 2.45", "O–Ga 2.21", "O–O 1.47", "O–O 1.50", "O–Ga 1.98", "Ga–O 2.10", "O–Ga 2.00", "Ga–O 2.04", "Ga–O 2.39", "O–O 2.93", "O–Ga 2.29", "Ga–O 1.96", "Ga–O 1.90"]}, "at_the_highest_point_r2SCAN": {"on_the_coarser_mesh_mJ_per_m2": 4234, "nearest_inequivalent_atoms": [{"element": "O", "height_ang": -1.93, "neighbours_ang": "1 Ga at 1.894, 1 Ga at 1.943, 1 Ga at 2.026, 1 Ga at 2.119", "bader_charge_e": -1.33}, {"element": "Ga", "height_ang": -1.14, "neighbours_ang": "1 O at 1.921, 1 O at 1.943, 1 O at 1.980, 1 O at 2.022, 1 O at 2.047, 1 O at 2.114", "bader_charge_e": 1.98}, {"element": "Ga", "height_ang": -1.03, "neighbours_ang": "1 O at 1.996, 1 O at 2.006, 1 O at 2.119, 1 O at 2.166, 1 O at 2.230, 1 Ga at 2.380", "bader_charge_e": 1.4}, {"element": "O", "height_ang": -0.68, "neighbours_ang": "1 Ga at 1.921, 1 Ga at 1.980, 1 Ga at 2.178, 1 Ga at 2.230", "bader_charge_e": -1.33}, {"element": "O", "height_ang": -0.67, "neighbours_ang": "1 O at 1.467, 1 Ga at 2.006, 1 Ga at 2.114, 1 Ga at 2.241", "bader_charge_e": -0.72}, {"element": "Ga", "height_ang": 1.03, "neighbours_ang": "1 O at 1.997, 1 O at 2.005, 1 O at 2.118, 1 O at 2.164, 1 O at 2.229, 1 Ga at 2.380", "bader_charge_e": 1.4}], "cell_ang": [[4.986, 0.0, 0.0], [0.0, 5.326, 0.0], [-0.94, -0.266, 21.981]], "atoms_ang": ["O 3.125 1.319 0.627", "O 4.104 3.983 0.627", "Ga 2.368 4.745 0.963", "Ga -0.124 2.080 0.961", "O 0.855 0.611 1.725", "O 1.389 3.274 1.727", "Ga 2.368 1.804 2.494", "Ga -0.125 4.467 2.495", "O 3.126 5.227 2.837", "O 4.104 2.565 2.832", "O 0.627 4.316 4.257", "O 1.613 1.647 4.252", "Ga -0.122 2.408 4.587", "Ga 2.365 5.077 4.600", "O 3.347 3.604 5.377", "O 3.879 0.943 5.380", "Ga -0.128 4.799 6.142", "Ga 2.379 2.123 6.144", "O 0.636 2.891 6.428", "O 1.606 0.237 6.458", "O 3.120 1.983 7.948", "O 4.100 4.645 7.933", "Ga 2.347 5.423 8.255", "Ga -0.082 2.700 8.163", "O 0.857 1.267 8.971", "O 1.345 3.974 8.887", "Ga 2.300 2.527 9.878", "Ga -0.091 5.094 9.764", "O 3.182 0.508 10.224", "O 4.168 3.164 10.229", "O -0.373 2.789 11.576", "O 0.614 0.118 11.582", "Ga 3.887 0.858 12.041", "Ga 1.495 3.427 11.929", "O 2.451 1.979 12.918", "O 2.939 4.685 12.835", "Ga 3.878 3.252 13.642", "Ga 1.449 0.530 13.551", "O -0.304 1.307 13.873", "O 0.676 3.969 13.857", "O 2.190 0.389 15.347", "O 3.160 3.061 15.377", "Ga 1.417 3.830 15.662", "Ga 3.924 1.154 15.664", "O -0.083 5.009 16.425", "O 0.450 2.348 16.428", "Ga 1.431 0.876 17.205", "Ga 3.918 3.544 17.218", "O 2.183 4.305 17.553", "O 3.169 1.636 17.548", "O -0.308 3.387 18.973", "O 0.670 0.725 18.969", "Ga 3.921 1.485 19.310", "Ga 1.428 4.148 19.311", "O 2.407 2.678 20.078", "O 2.941 0.016 20.080", "Ga 3.920 3.872 20.844", "Ga 1.428 1.208 20.842", "O -0.308 1.970 21.178", "O 0.671 4.633 21.178"]}}, "perfect_crystal_r2SCAN": {"space_group": "R-3c (167)", "unstrained_cell_to_which_the_indices_refer": {"a_ang": 4.986, "b_ang": 4.986, "c_ang": 13.443, "alpha": 90.0, "beta": 90.0, "gamma": 120.0}, "bulk_modulus_at_fixed_shape_and_sites_GPa": 236, "unstrained_gap_eV": 3.55, "atoms": [{"element": "O", "neighbours_ang": "2 Ga at 1.925, 2 Ga at 2.074", "bader_charge_e": -1.34}, {"element": "Ga", "neighbours_ang": "3 O at 1.925, 3 O at 2.074", "bader_charge_e": 2.01}]}, "notes_on_the_results": {"doubts": ["The free path has a cusp or a jump between two of its points, so its true top may lie between them."]}, "run_times": ["r²SCAN relaxation of the perfect crystal, in the DFT code (10 atoms): 29 s on 8 vCPUs (AMD EPYC).", "a search of paths of slip on the learned potential PET-MAD (40 atoms): 292 s on 16 vCPUs (Intel Xeon).", "r²SCAN single points of the perfect crystal, in the DFT code (60 atoms): 157 s on 8 vCPUs (Intel Xeon).", "r²SCAN relaxations and single points along a slip, in the DFT code, 32 runs (60 atoms): 175 to 1,526 s each on 16 vCPUs (AMD EPYC, Intel Xeon).", "HSE06 single points on r²SCAN's structures, in the DFT code (60 atoms): 1,154 s on 16 vCPUs (AMD EPYC).", "PBEsol search for the perfect crystal's volume, in the DFT code (10 atoms): 14 s on 8 vCPUs (AMD EPYC).", "PBEsol single points on r²SCAN's structures, in the DFT code (60 atoms): 330 s on 16 vCPUs (Intel Xeon).", "LDA search for the perfect crystal's volume, in the DFT code (10 atoms): 13 s on 8 vCPUs (AMD EPYC).", "LDA single points on r²SCAN's structures, in the DFT code (60 atoms): 737 s on 16 vCPUs (Intel Xeon)."]}